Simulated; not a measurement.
{"formula": "KCe2S4", "space_group": "Pnma", "property": "a calculation that gave no result", "of": {"calculation": "a calculation of field gradients", "settings": {"element": "K", "spin_orbit": false}}, "method": {"name": "a calculation of field gradients, for the crystal as relaxed in r²SCAN+rVV10", "program": "dft"}, "notes": ["The remaining notes are on the crystal's structure and ground state.", "r²SCAN leaves the 4f electron of trivalent Ce at the Fermi level, which can make an insulator a metal. A partly filled 4f shell has several states in r²SCAN, and a calculation can end in one that is up to 0.1 eV per atom above the lowest.", "r²SCAN+rVV10 can give a metal moments that are too large, or that the real one lacks, and can choose the wrong order."], "structure": {"cell": {"a": 12.15, "b": 4.171, "c": 14.735}, "sites": [["K", "4c", 0.2484, 0.25, 0.1572], ["Ce", "4c", 0.0789, 0.25, 0.3927], ["Ce", "4c", 0.0738, 0.25, 0.8933], ["S", "4c", 0.0707, 0.25, 0.5791], ["S", "4c", 0.2876, 0.25, 0.8308], ["S", "4c", 0.3731, 0.25, 0.5122], ["S", "4c", 0.4874, 0.25, 0.2833]], "relaxed_in": "r²SCAN+rVV10", "starting_structure": "a guess, made by putting other elements into another crystal's structure, and relaxing or resizing it with learned potentials"}, "ground_state": {"method": "r²SCAN+rVV10", "program": "dft", "energy_above_hull_meV_per_atom": 21, "magnetic_order": "antiferromagnetic"}, "notes_on_the_results": {"notes": ["The electrons settled in another state when they were calculated again.", "The remaining notes are on the crystal's structure and ground state.", "The ground state's Fermi level lies less than 0.1 eV above a gap of about 1.0 eV, with 4 electrons between them for every 28 atoms, and less than 0.1 eV below a gap of about 0.6 eV, with 4 holes between them for every 28 atoms."]}, "run_times": {"this_calculation": ["r²SCAN+rVV10 single point with electric field gradients, 2 runs (28 atoms, spin-polarised): 18 min (84 k-points) and 21 min (144 k-points) on 16 vCPUs (Intel Xeon)."]}}